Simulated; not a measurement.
{"series": "Local modes of F_O–v_Si in α-quartz SiO₂, by charge", "what_changes": "the charge", "about": "These values are gathered from the members' own records, and the series may have further members that aren't given here. A pair of members is compared in the methods that have both. The methods disagree on it if two put it in opposite orders, each by more than any stated margin, and it's otherwise too close to tell if one is within that margin. Signs are counted likewise. A percentage is null where the mean size is within the margin. Agreement between methods doesn't show that they're right.", "quantities": [{"quantity": "the harmonic wavenumber of the highest local vibrational mode of the defect's light atoms and their neighbours, in cm⁻¹", "methods_and_checks": ["Plane-wave PAW DFT in VASP, by finite displacements, in cells of 64 to 224 sites. Each method relaxes the defect itself, on one fixed lattice. A mode counts as local only outside the host's phonon bands, so a defect with none may still vibrate faster than one whose mode lies in a gap between them. Another method's value is for the mode that is highest in r²SCAN, though it may not be that method's own highest. It's r²SCAN's value times their ratio, which may be from a smaller cell or fewer k-points. A small v is a vacancy. For modes of heavier atoms, r²SCAN passed a check against 45 measured lines in semiconductors, with none in an oxide. It found no mode for one. Its harmonic values of the rest were 2.0% off on average and 9% at worst, and its changes between defects in one host were 8% off, with the right sign in 269 of the 270 that were over 3%. HSE06 was about 2% off, and PBEsol and RPBE 3 to 4% too low."], "members": [{"member": "-3", "note": "In r²SCAN it lies in the gap between the host's phonon bands, from 861 to 1062 cm⁻¹. The light atom with the largest share is F (50%), which is nearest to Si at 1.57 Å. The defect's other atoms may have a mode that lies higher, and above the bands.", "r²SCAN": 962.0, "HSE06": 979.0, "PBEsol": 943.0, "RPBE": 928.0}, {"member": "-2", "note": "In r²SCAN it lies in the gap between the host's phonon bands, from 861 to 1062 cm⁻¹. The light atom with the largest share is F (49%), which is nearest to Si at 1.57 Å.", "r²SCAN": 966.0, "HSE06": 980.0, "PBEsol": 949.0, "RPBE": 939.0}, {"member": "-1", "note": "In r²SCAN it lies in the gap between the host's phonon bands, from 861 to 1062 cm⁻¹. The light atom with the largest share is O (35%), which is nearest to O at 1.48 Å and Si at 1.68 Å.", "r²SCAN": 995.0, "HSE06": 1064.0, "PBEsol": 980.0, "RPBE": 941.0}, {"member": "0", "note": "In r²SCAN it lies in the gap between the host's phonon bands, from 861 to 1062 cm⁻¹. The light atom with the largest share is O (31%), which is nearest to O at 1.48 Å and Si at 1.68 Å.", "r²SCAN": 987.0, "HSE06": 1067.0, "PBEsol": 935.0, "RPBE": 908.0}, {"member": "+1", "note": "In r²SCAN it lies in the gap between the host's phonon bands, from 861 to 1062 cm⁻¹. The light atom with the largest share is O (38%), which is nearest to O at 1.42 Å and Si at 1.67 Å. The defect's other atoms may have a mode that lies higher, and above the bands.", "r²SCAN": 970.0, "HSE06": 1038.0, "PBEsol": 954.0, "RPBE": 931.0}], "agreement": {"margin": 10.0, "all methods": {"on_each_member's_sign": {"agree": 5, "disagree": 0}, "on_each_pair's_order": {"agree": 1, "disagree": 3, "too_close_to_tell": 6}}, "HSE06 against r²SCAN": {"on_each_member's_sign": {"agree": 5, "disagree": 0}, "on_each_pair's_order": {"agree": 6, "disagree": 0, "too_close_to_tell": 4}, "mean_difference": 49.6, "mean_absolute_difference_as_percent_of_the_mean_size": 5.1, "mean_absolute_difference_in_changes_between_members_as_percent_of_their_mean_size": 211.5}, "PBEsol against r²SCAN": {"on_each_member's_sign": {"agree": 5, "disagree": 0}, "on_each_pair's_order": {"agree": 3, "disagree": 2, "too_close_to_tell": 5}, "mean_difference": -23.8, "mean_absolute_difference_as_percent_of_the_mean_size": 2.4, "mean_absolute_difference_in_changes_between_members_as_percent_of_their_mean_size": 88.5}, "RPBE against r²SCAN": {"on_each_member's_sign": {"agree": 5, "disagree": 0}, "on_each_pair's_order": {"agree": 1, "disagree": 3, "too_close_to_tell": 6}, "mean_difference": -46.6, "mean_absolute_difference_as_percent_of_the_mean_size": 4.8, "mean_absolute_difference_in_changes_between_members_as_percent_of_their_mean_size": 142.5}}}]}